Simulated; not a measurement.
{"material": "P4/mmm TiAl(101) on Pmn2₁ Cu₂CdGeS₄(010)", "family": "metals on semiconductors and insulators", "design": {"substrate": "Cu2CdGeS4", "film": "TiAl", "fit": 1}, "method": "One abrupt interface between two stoichiometric slabs in vacuum, at 0 K, with the film strained to the substrate. Indices are on the axes of each space group's standard setting. Each crystal was relaxed beforehand in r²SCAN+rVV10 in VASP. The learned potential PET-MAD ranked its faces and endings, and with D3 chose the arrangement, and but for magnetic metals and some other magnets set the film's thinning and inner displacements and each slab's far face, which DFT holds as they are. r²SCAN+rVV10 in our DFT code (PAW, 480 eV, dipole correction) relaxed up to 6 Å on each side of the interface, and the same atoms of each slab alone, for up to three pairs of endings. The values are those of the pair with the highest work of separation less the cost of its two cuts, which is the potential's less what the bare slabs gain in DFT. Band edges are those of the unstrained bulk crystals in HSE06, plus any spin–orbit shift from r²SCAN in VASP, lined up by the atoms' potentials in each slab's middle, and followed to the interface along any field there.", "check_against_measurements": {"summary": "The barriers were compared with published measurements on 249 pairs, whatever face was measured and with a pair's two barriers related by its measured gap, and were 0.45 eV off for electrons and 0.53 for holes (root mean square), with the largest misses on wide gaps. Their differences between two substrates under one metal beat predicting none, though for electrons only narrowly without the gaps of over 5 eV, but those between two metals on one substrate didn't: they were 0.44 eV off against 0.38, though 70% of those measured at 0.2 eV or more had the right sign. The works were compared with those of 62 pairs, mostly from liquid drops on ceramics or glass and then raised by 28% (the median by which the solid metals' calculated surface energies exceed their liquids' measured surface tensions), and were 0.76 J/m² too high on average, most of all on nitrides, SiC and diamond, and their differences were worse than predicting none (1.04 against 0.54 J/m²). The dipole is unchecked. Where two metals' barriers were calculated to differ by 0.65 eV or more, the measured difference was typically a third of that, so a ranking of metals is the calculation's, and may not hold in real contacts. The 25 electron barriers that were calculated at 0.6 eV or less, with 1.5 eV or more for holes, were 0.5 eV too low on average. About a fifth of the library was added after this comparison: most of its magnets, ordered alloys and semimetals, every crystal of over 24 atoms, and those with Pr, Nd or a noble gas. Eleven electron barriers with those metals, seven of them Cr's, were then 0.77 eV off, or 0.43 without Cr on BN, which was 2.2 eV too low. Three more were stopped unfinished.", "properties": {"electron barrier": {"bar": "missed, with an error in a change of substrate of 0.63 eV, against a bar of 0.40 and 1.31 for predicting no change", "least_change_taken_as_resolved": "0.65 eV"}, "hole barrier": {"bar": "missed, with an error in a change of substrate of 0.80 eV, against a bar of 0.40 and 1.71 for predicting no change", "least_change_taken_as_resolved": "0.8 eV"}}, "failed": {"a barrier's change between two metals on one substrate": "an error of 0.44 eV, against a bar of 0.40 and 0.38 for predicting no change", "work of separation": "an error in a change of 1.04 J/m², against a bar of 0.45 and 0.54 for predicting no change"}}, "known_limit": "Against measurements of liquid metals on crystals with a gap, this method's works of separation did worse than predicting no change. They are those of ideal, clean faces, and can be many times the measured ones, above all on diamond, SiC and nitrides.", "warnings": ["Nothing tests how far the two crystals would react in time, or whether this interface could be grown. Other faces, endings or oxygen contents can give very different values."], "caution": "Some of these results are doubtful; see the notes after them.", "substrate": {"formula": "Cu2CdGeS4", "space_group": "Pmn2_1", "lattice_lengths_A": [7.665, 6.509, 6.278], "face": "(010)", "cells_in_the_ending": 1, "outer_planes_before_relaxing": "Cu₂S₂, GeS at 1.0 Å, CdS at 1.2 Å", "on_the_relaxed_bare_face": "each element's outermost atom lies at a depth of 0.0 Å for S, 0.7 Å for Cu, 1.1 Å for Ge and 1.3 Å for Cd", "hse06_gap_eV": 1.7, "r2scan_rvv10_gap_without_spin_orbit_coupling_eV": 0.82, "spin_orbit_coupling_included": true, "bare_ionisation_energy_eV": 5.86, "bare_electron_affinity_eV": 4.16}, "film": {"formula": "TiAl", "space_group": "P4/mmm", "lattice_lengths_A": [2.806, 2.806, 4.061], "face": "(101)", "cells_in_the_ending": 1, "outer_planes_before_relaxing": "TiAl, TiAl at 2.3 Å", "on_the_relaxed_bare_face": "each element's outermost atom lies at a depth of 0.0 Å for Al and 0.1 Å for Ti", "note": "The lattice lengths are the unstrained crystal's, and the bare levels the strained film's.", "bare_work_function_eV": 4.42}, "fit": "7 cells of TiAl(101) on 2 of Cu₂CdGeS₄(010), with [12-1] along [100], in 96.2 Å² and 198 atoms; the film is strained by +2.7% and −3.3% in the plane and +0.1% along its normal", "values": {"electron_barrier_eV": 0.83, "hole_barrier_eV": 0.87, "work_of_separation_J_per_m2": 1.87, "shortest_distance_across_A": 2.33, "interface_dipole_eV": -0.58}, "standard_errors": {}, "definitions": {"electron_barrier_eV": "The substrate's conduction edge less the Fermi level.", "hole_barrier_eV": "The Fermi level less the substrate's valence edge.", "work_of_separation_J_per_m2": "The energy to part the interface into two relaxed slabs, with the film still strained.", "shortest_distance_across_A": "The shortest distance between an atom of the substrate and one of the film.", "interface_dipole_eV": "How far joining raises the film's levels against the substrate's, from where a common vacuum level puts them."}, "search": ["the learned potential PET-MAD, with D3's dispersion, relaxed 32 placings, and has a work of separation of 1.90 J/m² for this one", "Cu₂CdGeS₄ ends, before relaxing and in one cell of its face, in Cu₂S₂, GeS at 1.0 Å, CdS at 1.2 Å", "TiAl ends, before relaxing and in one cell of its face, in TiAl, TiAl at 2.3 Å", "TiAl's (101) is (111) on the fcc-like axes that are often used for it"], "other_endings": [], "bonding": "shortest distance across 2.33 Å (Al–S, the film's atom first); contacts within 1.17 times their covalent radii and 0.7 Å of both atoms' shortest: Al–S 5.2 per nm² at 2.33–2.49 Å, Ti–S 11.4 per nm² at 2.35–2.90 Å, Al–Cu 5.2 per nm² at 2.43–2.59 Å, Ti–Cu 7.3 per nm² at 2.56–3.04 Å", "structure": {"cell_A": [[0.0, 7.665, 0.0], [-12.557, 0.0, 0.0], [0.0, 0.0, 50.4]], "symbols": "S S Cu Cu S Ge Cd S S Cd Ge S Cu Cu S S S S Cu Cu S Ge Cd S S Cd Ge S Cu Cu S S S S Cu Cu S Ge Cd S S Cd Ge S Cu Cu S S S S Cu Cu S Ge Cd S S Cd Ge S Cu Cu S S S S Cu Cu S Ge Cd S S Cd Ge S Cu Cu S S S S Cu Cu S Ge Cd S S Cd Ge S Cu Cu S S S S Cu Cu S Ge Cd S S Cd Ge S Cu Cu S S S S Cu Cu S Ge Cd S S Cd Ge S Cu Cu S S Ti Al Ti Al Ti Al Ti Al Ti Al Ti Al Ti Al Ti Al Ti Al Ti Al Ti Al Ti Al Ti Al Ti Al Ti Al Ti Al Ti Al Ti Al Ti Al Ti Al Ti Al Ti Al Ti Al Ti Al Ti Al Ti Al Ti Al Ti Al Ti Al Ti Al Ti Al Ti Al Ti Al Ti Al Ti Al", "substrate_atoms": 128, "positions_from_the_learned_potential_A": [[-5.44, 1.77, 7.58], [-5.44, 5.9, 7.58], [-3.37, 1.89, 8.32], [-3.37, 5.77, 8.33], [-2.21, 7.66, 8.44], [-6.22, 7.66, 8.66], [-6.17, 3.83, 8.84], [-2.47, 3.83, 8.93], [-5.65, 0.0, 10.86], [-3.1, 7.66, 10.87], [-3.1, 3.83, 11.09], [-5.34, 3.83, 11.25], [-6.25, 1.89, 12.0], [-6.25, 5.79, 12.0], [-2.25, 2.06, 12.14], [-2.25, 5.6, 12.14], [-5.39, 1.77, 14.13], [-5.39, 5.9, 14.13], [-3.12, 1.92, 14.27], [-3.12, 5.74, 14.27], [-2.18, 0.0, 15.05], [-6.22, 0.0, 15.22], [-6.23, 3.83, 15.36], [-2.49, 3.83, 15.38], [-5.63, 0.0, 17.39], [-3.09, 0.0, 17.41], [-3.08, 3.83, 17.55], [-5.32, 3.83, 17.73], [-6.26, 1.91, 18.51], [-6.26, 5.76, 18.51], [-2.25, 2.06, 18.64], [-2.25, 5.6, 18.64], [-5.39, 1.77, 20.64], [-5.39, 5.9, 20.64], [-3.12, 1.92, 20.78], [-3.12, 5.74, 20.78], [-2.18, 0.0, 21.56], [-6.22, 0.0, 21.73], [-6.23, 3.83, 21.87], [-2.49, 3.83, 21.89], [-5.63, 0.0, 23.9], [-3.09, 0.0, 23.92], [-3.08, 3.83, 24.06], [-5.32, 3.83, 24.24], [-6.26, 1.91, 25.02], [-6.26, 5.76, 25.02], [-2.25, 2.06, 25.15], [-2.25, 5.6, 25.15], [-5.46, 1.78, 27.15], [-5.41, 5.76, 27.18], [-3.21, 1.78, 27.19], [-3.13, 5.56, 27.31], [-2.13, 7.53, 27.95], [-6.18, 7.6, 28.19], [-6.64, 3.79, 28.4], [-2.37, 3.63, 28.26], [-5.32, 7.59, 30.26], [-3.12, 1.18, 29.87], [-2.98, 4.66, 30.23], [-5.23, 3.53, 30.5], [-5.96, 1.69, 31.63], [-5.06, 5.6, 31.46], [-2.57, 2.79, 31.85], [-2.3, 7.21, 31.89], [-11.72, 1.77, 7.58], [-11.72, 5.9, 7.58], [-9.65, 1.89, 8.32], [-9.64, 5.77, 8.33], [-8.48, 7.66, 8.44], [-12.5, 7.66, 8.66], [-12.45, 3.83, 8.84], [-8.75, 3.83, 8.93], [-11.93, 0.0, 10.86], [-9.38, 7.66, 10.87], [-9.38, 3.83, 11.09], [-11.61, 3.83, 11.25], [-12.53, 1.89, 12.0], [-12.53, 5.79, 12.0], [-8.52, 2.06, 12.14], [-8.52, 5.6, 12.14], [-11.66, 1.77, 14.13], [-11.66, 5.9, 14.13], [-9.4, 1.92, 14.27], [-9.4, 5.74, 14.27], [-8.46, 0.0, 15.05], [-12.49, 0.0, 15.22], [-12.51, 3.83, 15.36], [-8.77, 3.83, 15.38], [-11.91, 0.0, 17.39], [-9.37, 0.0, 17.41], [-9.35, 3.83, 17.55], [-11.59, 3.83, 17.73], [-12.53, 1.91, 18.51], [-12.53, 5.76, 18.51], [-8.52, 2.06, 18.64], [-8.52, 5.6, 18.64], [-11.66, 1.77, 20.64], [-11.66, 5.9, 20.64], [-9.4, 1.92, 20.78], [-9.4, 5.74, 20.78], [-8.46, 0.0, 21.56], [-12.49, 0.0, 21.73], [-12.51, 3.83, 21.87], [-8.77, 3.83, 21.89], [-11.91, 0.0, 23.9], [-9.37, 0.0, 23.92], [-9.35, 3.83, 24.06], [-11.59, 3.83, 24.24], [-12.53, 1.91, 25.02], [-12.53, 5.76, 25.02], [-8.52, 2.06, 25.15], [-8.52, 5.6, 25.15], [-11.62, 1.91, 27.08], [-11.6, 6.01, 27.17], [-9.32, 1.99, 27.32], [-9.3, 5.63, 27.33], [-8.43, 7.65, 28.06], [-12.47, 0.16, 28.14], [-12.39, 3.94, 28.44], [-9.11, 3.83, 28.75], [-11.89, 0.65, 30.29], [-9.32, 7.46, 30.37], [-9.79, 4.63, 31.07], [-0.19, 4.63, 31.01], [-11.62, 2.63, 31.41], [-11.46, 6.42, 31.45], [-8.26, 1.76, 31.7], [-7.55, 5.86, 31.88], [-7.1, 4.24, 42.71], [-8.0, 1.53, 42.82], [-9.59, 2.1, 40.43], [-6.89, 2.65, 40.46], [-8.44, 3.23, 38.15], [-5.75, 3.78, 38.15], [-7.33, 4.35, 35.9], [-8.21, 1.63, 35.81], [-9.76, 2.31, 33.48], [-7.03, 2.79, 33.64], [-8.9, 6.43, 42.71], [-9.8, 3.72, 42.82], [-11.38, 4.29, 40.43], [-8.68, 4.84, 40.46], [-10.24, 5.42, 38.15], [-7.55, 5.97, 38.15], [-9.08, 6.56, 35.86], [-10.03, 3.81, 35.85], [-11.51, 4.42, 33.35], [-8.87, 4.95, 33.68], [-5.31, 2.05, 42.71], [-6.21, 7.01, 42.82], [-7.79, 7.58, 40.43], [-5.09, 0.46, 40.46], [-6.65, 1.04, 38.15], [-3.96, 1.59, 38.15], [-5.49, 2.19, 35.88], [-6.43, 7.14, 35.88], [-7.98, 0.07, 33.49], [-5.27, 0.54, 33.68], [-1.72, 5.33, 42.71], [-2.62, 2.63, 42.82], [-4.2, 3.2, 40.43], [-1.51, 3.74, 40.46], [-3.06, 4.32, 38.15], [-0.37, 4.87, 38.15], [-1.93, 5.49, 35.83], [-2.83, 2.75, 35.83], [-4.43, 3.32, 33.35], [-1.62, 3.9, 33.65], [-3.52, 7.52, 42.71], [-4.42, 4.82, 42.82], [-6.0, 5.39, 40.43], [-3.3, 5.93, 40.46], [-4.86, 6.51, 38.15], [-2.17, 7.06, 38.15], [-3.73, 7.62, 35.87], [-4.6, 4.87, 35.88], [-6.17, 5.5, 33.77], [-3.54, 6.03, 33.51], [-12.48, 3.14, 42.71], [-0.83, 0.44, 42.82], [-2.41, 1.01, 40.43], [-12.27, 1.55, 40.46], [-1.27, 2.13, 38.15], [-11.13, 2.68, 38.15], [-0.14, 3.27, 35.83], [-1.02, 0.53, 35.85], [-2.59, 1.16, 33.63], [-12.4, 1.66, 33.6], [-10.69, 0.95, 42.71], [-11.59, 5.91, 42.82], [-0.62, 6.48, 40.43], [-10.48, 7.03, 40.46], [-12.03, 7.61, 38.15], [-9.34, 0.49, 38.15], [-10.87, 1.07, 35.87], [-11.78, 5.99, 35.81], [-0.76, 6.61, 33.53], [-10.64, 7.15, 33.61]], "relaxed_positions_A": [[-5.44, 1.77, 7.58], [-5.44, 5.9, 7.58], [-3.37, 1.89, 8.32], [-3.37, 5.77, 8.33], [-2.21, 7.66, 8.44], [-6.22, 7.66, 8.66], [-6.17, 3.83, 8.84], [-2.47, 3.83, 8.93], [-5.65, 0.0, 10.86], [-3.1, 7.66, 10.87], [-3.1, 3.83, 11.09], [-5.34, 3.83, 11.25], [-6.25, 1.89, 12.0], [-6.25, 5.79, 12.0], [-2.25, 2.06, 12.14], [-2.25, 5.6, 12.14], [-5.39, 1.77, 14.13], [-5.39, 5.9, 14.13], [-3.12, 1.92, 14.27], [-3.12, 5.74, 14.27], [-2.18, 0.0, 15.05], [-6.22, 0.0, 15.22], [-6.23, 3.83, 15.36], [-2.49, 3.83, 15.38], [-5.63, 0.0, 17.39], [-3.09, 0.0, 17.41], [-3.08, 3.83, 17.55], [-5.32, 3.83, 17.73], [-6.26, 1.91, 18.51], [-6.26, 5.76, 18.51], [-2.25, 2.06, 18.64], [-2.25, 5.6, 18.64], [-5.39, 1.77, 20.64], [-5.39, 5.9, 20.64], [-3.12, 1.92, 20.78], [-3.12, 5.74, 20.78], [-2.18, 0.0, 21.56], [-6.22, 0.0, 21.73], [-6.23, 3.83, 21.87], [-2.49, 3.83, 21.89], [-5.63, 0.0, 23.9], [-3.09, 0.0, 23.92], [-3.08, 3.83, 24.06], [-5.32, 3.83, 24.24], [-6.26, 1.91, 25.02], [-6.26, 5.76, 25.02], [-2.25, 2.06, 25.15], [-2.25, 5.6, 25.15], [-5.42, 1.79, 27.15], [-5.37, 5.8, 27.16], [-3.16, 1.83, 27.23], [-3.09, 5.55, 27.32], [-2.12, 7.54, 27.91], [-6.18, 7.62, 28.19], [-6.48, 3.83, 28.4], [-2.27, 3.65, 28.3], [-5.31, 7.6, 30.27], [-3.08, 1.16, 29.86], [-3.07, 4.67, 30.22], [-5.25, 3.54, 30.6], [-5.99, 1.64, 31.66], [-5.09, 5.64, 31.5], [-2.59, 2.78, 31.88], [-2.38, 7.31, 31.95], [-11.72, 1.77, 7.58], [-11.72, 5.9, 7.58], [-9.65, 1.89, 8.32], [-9.64, 5.77, 8.33], [-8.48, 7.66, 8.44], [-12.5, 7.66, 8.66], [-12.45, 3.83, 8.84], [-8.75, 3.83, 8.93], [-11.93, 0.0, 10.86], [-9.38, 7.66, 10.87], [-9.38, 3.83, 11.09], [-11.61, 3.83, 11.25], [-12.53, 1.89, 12.0], [-12.53, 5.79, 12.0], [-8.52, 2.06, 12.14], [-8.52, 5.6, 12.14], [-11.66, 1.77, 14.13], [-11.66, 5.9, 14.13], [-9.4, 1.92, 14.27], [-9.4, 5.74, 14.27], [-8.46, 0.0, 15.05], [-12.49, 0.0, 15.22], [-12.51, 3.83, 15.36], [-8.77, 3.83, 15.38], [-11.91, 0.0, 17.39], [-9.37, 0.0, 17.41], [-9.35, 3.83, 17.55], [-11.59, 3.83, 17.73], [-12.53, 1.91, 18.51], [-12.53, 5.76, 18.51], [-8.52, 2.06, 18.64], [-8.52, 5.6, 18.64], [-11.66, 1.77, 20.64], [-11.66, 5.9, 20.64], [-9.4, 1.92, 20.78], [-9.4, 5.74, 20.78], [-8.46, 0.0, 21.56], [-12.49, 0.0, 21.73], [-12.51, 3.83, 21.87], [-8.77, 3.83, 21.89], [-11.91, 0.0, 23.9], [-9.37, 0.0, 23.92], [-9.35, 3.83, 24.06], [-11.59, 3.83, 24.24], [-12.53, 1.91, 25.02], [-12.53, 5.76, 25.02], [-8.52, 2.06, 25.15], [-8.52, 5.6, 25.15], [-11.63, 1.86, 27.09], [-11.66, 5.89, 27.21], [-9.35, 2.02, 27.33], [-9.36, 5.71, 27.31], [-8.43, 7.69, 28.09], [-12.44, 0.09, 28.14], [-12.28, 3.79, 28.77], [-8.93, 3.87, 28.64], [-11.99, 0.53, 30.33], [-9.31, 7.2, 30.38], [-10.31, 4.39, 30.57], [-0.47, 4.87, 31.78], [-11.55, 2.51, 31.35], [-11.43, 6.38, 31.51], [-8.28, 1.77, 31.73], [-7.55, 5.86, 31.89], [-7.12, 4.3, 42.77], [-8.02, 1.59, 42.88], [-9.6, 2.16, 40.49], [-6.91, 2.71, 40.52], [-8.46, 3.29, 38.2], [-5.77, 3.84, 38.2], [-7.38, 4.35, 35.9], [-8.22, 1.64, 35.86], [-9.78, 2.27, 33.55], [-7.07, 2.79, 33.65], [-8.91, 6.49, 42.77], [-9.82, 3.78, 42.88], [-11.4, 4.35, 40.49], [-8.7, 4.9, 40.52], [-10.25, 5.48, 38.2], [-7.56, 6.03, 38.2], [-9.11, 6.56, 35.88], [-10.05, 3.84, 35.9], [-11.5, 4.38, 33.53], [-8.89, 4.95, 33.59], [-5.33, 2.11, 42.77], [-6.23, 7.07, 42.88], [-7.81, 7.64, 40.49], [-5.11, 0.52, 40.52], [-6.67, 1.1, 38.2], [-3.98, 1.65, 38.2], [-5.53, 2.24, 35.92], [-6.46, 7.17, 35.93], [-8.0, 0.07, 33.47], [-5.3, 0.56, 33.72], [-1.74, 5.39, 42.77], [-2.64, 2.69, 42.88], [-4.22, 3.26, 40.49], [-1.52, 3.8, 40.52], [-3.08, 4.38, 38.2], [-0.39, 4.93, 38.2], [-1.97, 5.52, 35.86], [-2.87, 2.79, 35.89], [-4.46, 3.36, 33.39], [-1.65, 3.92, 33.69], [-3.53, 7.58, 42.77], [-4.43, 4.88, 42.88], [-6.02, 5.45, 40.49], [-3.32, 5.99, 40.52], [-4.87, 6.57, 38.2], [-2.18, 7.12, 38.2], [-3.77, 7.67, 35.92], [-4.64, 4.92, 35.91], [-6.21, 5.54, 33.8], [-3.57, 6.08, 33.55], [-12.5, 3.2, 42.77], [-0.85, 0.5, 42.88], [-2.43, 1.07, 40.49], [-12.29, 1.61, 40.52], [-1.29, 2.19, 38.2], [-11.15, 2.74, 38.2], [-0.19, 3.28, 35.85], [-1.04, 0.55, 35.88], [-2.62, 1.22, 33.67], [-12.4, 1.63, 33.63], [-10.71, 1.01, 42.77], [-11.61, 5.97, 42.88], [-0.63, 6.54, 40.49], [-10.49, 7.09, 40.52], [-12.05, 7.67, 38.2], [-9.36, 0.55, 38.2], [-10.9, 1.11, 35.93], [-11.81, 6.03, 35.87], [-0.79, 6.6, 33.53], [-10.66, 7.14, 33.69]], "largest_force_eV_per_A": 0.02}, "notes_on_the_results": {"warnings": ["The joined cell has rearranged, moving an atom of S in Cu₂CdGeS₄ by 2.0 Å, and another search could end elsewhere.", "The crystals have begun to react or mix, and the values include that. These atoms have lost at least half of their shortest bonds to their own crystal, and are bonded to the other: 1 S of Cu₂CdGeS₄ (from Ge to Al), 1 Ge of Cu₂CdGeS₄ (from S to Ti) and 1 S of Cu₂CdGeS₄ (from Ge to Ti)."]}, "run_times": ["structure search with the learned potential PET-MAD and D3 (198 atoms): 551 s on 16 vCPUs (AMD EPYC).", "r²SCAN+rVV10 potentials and edges of a bulk crystal in our DFT code (16 atoms): 12 s on 16 vCPUs (AMD EPYC).", "HSE06 band edges of a bulk crystal in our DFT code (16 atoms): 14 s on 16 vCPUs (AMD EPYC).", "r²SCAN+rVV10 relaxation of a slab in our DFT code, 3 runs (70 to 198 atoms): 56 to 742 s each on 16 vCPUs (AMD EPYC).", "r²SCAN+rVV10 single point of a slab in our DFT code (198 atoms): 333 s on 60 vCPUs (AMD EPYC).", "r²SCAN+rVV10 single point of a slab in our DFT code, 2 runs (70 to 128 atoms): 70 to 302 s each on 16 vCPUs (Intel Xeon)."]}